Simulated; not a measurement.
{"formula": "La3IrGa3Sn2", "space_group": "P-62m", "property": "plasma frequency and Fermi velocity", "method": {"name": "r²SCAN", "program": "The DFT code and BoltzTraP2 26.3.1", "known_error": "In our tests on 28 metals, its plasma frequencies missed the measured ones by 13% in the median and were mostly too high, most of all in the magnets Fe and FeSn, at 1.7 and 2.6 times the measured."}, "notes": ["BoltzTraP2 interpolated the bands from 96 irreducible k-points. The sums over the Fermi surface are at 300 K, without spin–orbit coupling. The plasma frequency is Drude's, unscreened. All electrons are taken to have one mean free path λ, which isn't calculated. Correlations that make electrons heavier are left out."], "structure": {"cell": {"a": 7.574, "c": 4.494}, "sites": [["La", "3f", 0.387, 0, 0], ["Ir", "1a", 0, 0, 0], ["Ga", "3g", 0.7885, 0, 0.5], ["Sn", "2d", "1/3", "2/3", 0.5]], "relaxed_in": "r²SCAN", "starting_structure": "a guess, made by putting other elements into a known structure and scaling its cell"}, "values": {"plasma_frequency_eV": 2.76, "rms_fermi_velocity_1e5_m_per_s": 4.24, "resistivity_times_mean_free_path_1e-16_ohm_m2": 30.0, "lowest_plasma_frequency_eV": 2.5, "highest_plasma_frequency_eV": 3.22, "resistivity_times_mean_free_path_along_best_axis_1e-16_ohm_m2": 19.8, "resistivity_times_mean_free_path_along_worst_axis_1e-16_ohm_m2": 40.4}, "ground_state": {"method": "r²SCAN", "program": "dft", "energy_above_hull_meV_per_atom": 81, "magnetic_order": "none"}, "notes_on_the_results": {"notes": ["The plasma frequency is 2.50 eV in the ab plane and 3.22 along c, with a root mean square of 2.76. On their own k-mesh, these sums have 0.40 states per eV and atom at the Fermi level.", "The resistivity times λ is 40.4 × 10⁻¹⁶ Ω m² in the ab plane and 19.8 along c, with a harmonic mean of 30.0."]}, "run_times": {"this_property": ["r²SCAN single point with band energies (9 atoms, 243 k-points, bands at 42 k-points): 28 s on 4 vCPUs (AMD EPYC).", "r²SCAN single point with band energies, 2 runs (9 atoms, 243 k-points): 12 s (bands at 96 k-points) and 34 s (bands at 320 k-points) on 16 vCPUs (AMD EPYC).", "BoltzTraP2, band interpolation and Boltzmann transport, 2 runs (9 atoms, 5 bands): 3 s (42 irreducible k-points) and 3 s (96 irreducible k-points) on 4 vCPUs (AMD EPYC).", "Together these used 15 vCPU-minutes."]}}